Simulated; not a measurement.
{"formula": "Hf3V2Al6", "space_group": "Pmmn", "property": "plasma frequency and Fermi velocity", "method": {"name": "r²SCAN", "program": "The DFT code and BoltzTraP2 26.3.1", "known_error": "In our tests on 28 metals, its plasma frequencies missed the measured ones by 13% in the median and were mostly too high, most of all in the magnets Fe and FeSn, at 1.7 and 2.6 times the measured."}, "notes": ["BoltzTraP2 interpolated the bands from 1128 irreducible k-points. The sums over the Fermi surface are at 300 K, without spin–orbit coupling. The plasma frequency is Drude's, unscreened. All electrons are taken to have one mean free path λ, which isn't calculated. Correlations that make electrons heavier are left out.", "These are the figures of the magnetic order that is given, and can change much with that order.", "The remaining notes are on the crystal's structure and ground state.", "r²SCAN can give a metal moments that are too large, or that the real one lacks, and can choose the wrong order."], "structure": {"origin_choice": 2, "cell": {"a": 5.421, "b": 8.936, "c": 7.812}, "sites": [["Hf", "2a", 0.25, 0.25, 0.2156], ["Hf", "4e", 0.25, 0.5329, 0.6546], ["V", "4c", 0, 0, 0], ["Al", "2a", 0.25, 0.25, 0.8583], ["Al", "2b", 0.25, 0.75, 0.9474], ["Al", "4e", 0.25, 0.5635, 0.2721], ["Al", "4f", 0.0104, 0.25, 0.5399]], "relaxed_in": "r²SCAN", "starting_structure": "a guess, made by putting other elements into another crystal's structure, and relaxing or resizing it with learned potentials"}, "values": {"plasma_frequency_eV": 2.3, "rms_fermi_velocity_1e5_m_per_s": 2.71, "resistivity_times_mean_free_path_1e-16_ohm_m2": 27.7, "lowest_plasma_frequency_eV": 1.65, "highest_plasma_frequency_eV": 2.97, "resistivity_times_mean_free_path_along_best_axis_1e-16_ohm_m2": 17.2, "resistivity_times_mean_free_path_along_worst_axis_1e-16_ohm_m2": 50.6}, "ground_state": {"method": "r²SCAN", "program": "dft", "energy_above_hull_meV_per_atom": 69, "magnetic_order": "antiferromagnetic"}, "notes_on_the_results": {"notes": ["The plasma frequency is 2.97 eV along a, 2.07 along b and 1.65 along c, with a root mean square of 2.30. On their own k-mesh, these sums have 0.47 states per eV and atom at the Fermi level.", "The resistivity times λ is 17.2 × 10⁻¹⁶ Ω m² along a, 33.0 along b and 50.6 along c, with a harmonic mean of 27.7."]}, "run_times": {"this_property": ["r²SCAN single point with band energies, 8 runs (22 atoms, 240 k-points, spin-polarised): from 67 s (bands at 436 k-points) to 4.8 min (bands at 564 k-points) on 16 vCPUs, summing to 24 min.", "BoltzTraP2, band interpolation and Boltzmann transport, 4 runs (22 atoms, 20 bands): from 4 s (66 irreducible k-points) to 10 s (1,128 irreducible k-points) on 4 vCPUs (AMD EPYC), summing to 25 s.", "Together these used 6.4 vCPU-hours."]}}